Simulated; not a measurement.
{"series": "Selective deposition: SiH₃(NSi₂H₆) [trisilylamine] on a layer of each inhibitor on bare TiN(100)", "what_changes": "the inhibitor", "about": "These values are gathered from the members' own records, and the series may have further members that aren't given here. A pair of members is compared in the methods that have both. The methods disagree on it if two put it in opposite orders, each by more than any stated margin, and it's otherwise too close to tell if one is within that margin. Signs are counted likewise. A percentage is null where the mean size is within the margin. Agreement between methods doesn't show that they're right.", "quantities": [{"quantity": "the whole precursor's adsorption energy on the full layer, in eV", "methods_and_checks": ["Plane-wave PAW DFT on slabs in the DFT code. Learned potentials proposed the structures, r²SCAN+rVV10 converged them, and any other method is a single point on those. Energies have no zero-point terms. Each member has the fastest of its searched reactions, by transition-state theory at 250 °C and 10 Pa, so the sort can change along the series. A product can fall back until its by-product leaves, or until a further step uses it up, which is assumed to take a second. An H atom that splits off an arriving molecule on a metal is assumed not to return. The layer is one packing in a small periodic cell, on an ideal slab, and a missing molecule repeats in every cell. A real layer has a range of gaps, and boundaries and dirt, and can spread aside to make room. A co-reactant can also change it, as by hydrolysing a silane's remaining ligands. So these numbers don't say whether a real film grows. No barrier in a layer has been checked against a measurement. Forty cases on layers were searched again, from another seed and with twice the effort. In r²SCAN+rVV10, 76 bound states moved by 0.06 eV on average (5% of the binding), and three were lower by 0.2 to 0.9 eV. 126 reactions' tops moved by 0.15 eV (13% of their mean distance from the gas's level): 12 were lower by 0.2 to 1.3 eV, and 14 higher by 0.2 to 1.0. So the fastest rate at 250 °C moved over a hundredfold on 17 of 75 faces. Both searches share their potentials and their rules for sites, and can miss the same path. These are calculated steps on ideal slabs, and no forecast of whether or where a film grows, even where the methods agree. A rule that we built on such steps called 22 of 50 published cases of selective deposition rightly (44%), where always saying “no selectivity” gets 25."], "members": [{"member": "BuSH [butanethiol]", "r²SCAN+rVV10": -0.32, "rev-vdW-DF2": -0.3, "optB88-vdW": -0.46}, {"member": "aniline", "r²SCAN+rVV10": -0.34, "rev-vdW-DF2": -0.31, "optB88-vdW": -0.47}], "agreement": {"margin": 0.1, "all methods": {"on_each_member's_sign": {"agree": 2, "disagree": 0}, "on_each_pair's_order": {"agree": 0, "disagree": 0, "too_close_to_tell": 1}}, "rev-vdW-DF2 against r²SCAN+rVV10": {"on_each_member's_sign": {"agree": 2, "disagree": 0}, "on_each_pair's_order": {"agree": 0, "disagree": 0, "too_close_to_tell": 1}, "mean_difference": 0.025, "mean_absolute_difference_as_percent_of_the_mean_size": 7.6, "mean_absolute_difference_in_changes_between_members_as_percent_of_their_mean_size": null}, "optB88-vdW against r²SCAN+rVV10": {"on_each_member's_sign": {"agree": 2, "disagree": 0}, "on_each_pair's_order": {"agree": 0, "disagree": 0, "too_close_to_tell": 1}, "mean_difference": -0.135, "mean_absolute_difference_as_percent_of_the_mean_size": 40.9, "mean_absolute_difference_in_changes_between_members_as_percent_of_their_mean_size": null}}}, {"quantity": "the energy of the fastest reaction's top on the full layer, from the reactants, in eV", "methods_and_checks": ["Plane-wave PAW DFT on slabs in the DFT code. Learned potentials proposed the structures, r²SCAN+rVV10 converged them, and any other method is a single point on those. Energies have no zero-point terms. Each member has the fastest of its searched reactions, by transition-state theory at 250 °C and 10 Pa, so the sort can change along the series. A product can fall back until its by-product leaves, or until a further step uses it up, which is assumed to take a second. An H atom that splits off an arriving molecule on a metal is assumed not to return. The layer is one packing in a small periodic cell, on an ideal slab, and a missing molecule repeats in every cell. A real layer has a range of gaps, and boundaries and dirt, and can spread aside to make room. A co-reactant can also change it, as by hydrolysing a silane's remaining ligands. So these numbers don't say whether a real film grows. No barrier in a layer has been checked against a measurement. Forty cases on layers were searched again, from another seed and with twice the effort. In r²SCAN+rVV10, 76 bound states moved by 0.06 eV on average (5% of the binding), and three were lower by 0.2 to 0.9 eV. 126 reactions' tops moved by 0.15 eV (13% of their mean distance from the gas's level): 12 were lower by 0.2 to 1.3 eV, and 14 higher by 0.2 to 1.0. So the fastest rate at 250 °C moved over a hundredfold on 17 of 75 faces. Both searches share their potentials and their rules for sites, and can miss the same path. These are calculated steps on ideal slabs, and no forecast of whether or where a film grows, even where the methods agree. A rule that we built on such steps called 22 of 50 published cases of selective deposition rightly (44%), where always saying “no selectivity” gets 25."], "members": [{"member": "BuSH [butanethiol]", "note": "[C₄H₉S]* + SiH₃(NSi₂H₆) → NSi₂H₆* + [C₄H₉S]SiH₃, where the inhibitor's group is in square brackets. Its top is a constrained structure, and no saddle.", "r²SCAN+rVV10": 4.24, "rev-vdW-DF2": 4.4, "optB88-vdW": 4.35}, {"member": "aniline", "note": "SiH₃(NSi₂H₆) → SiH₂(NSi₂H₆)* + H*.", "r²SCAN+rVV10": 1.33, "rev-vdW-DF2": 1.58, "optB88-vdW": 1.5}], "agreement": {"margin": 0.1, "all methods": {"on_each_member's_sign": {"agree": 2, "disagree": 0}, "on_each_pair's_order": {"agree": 1, "disagree": 0}}, "rev-vdW-DF2 against r²SCAN+rVV10": {"on_each_member's_sign": {"agree": 2, "disagree": 0}, "on_each_pair's_order": {"agree": 1, "disagree": 0}, "mean_difference": 0.205, "mean_absolute_difference_as_percent_of_the_mean_size": 7.4, "mean_absolute_difference_in_changes_between_members_as_percent_of_their_mean_size": 3.1}, "optB88-vdW against r²SCAN+rVV10": {"on_each_member's_sign": {"agree": 2, "disagree": 0}, "on_each_pair's_order": {"agree": 1, "disagree": 0}, "mean_difference": 0.14, "mean_absolute_difference_as_percent_of_the_mean_size": 5.0, "mean_absolute_difference_in_changes_between_members_as_percent_of_their_mean_size": 2.1}}}, {"quantity": "the whole precursor's adsorption energy on the layer with one molecule missing, in eV", "methods_and_checks": ["Plane-wave PAW DFT on slabs in the DFT code. Learned potentials proposed the structures, r²SCAN+rVV10 converged them, and any other method is a single point on those. Energies have no zero-point terms. Each member has the fastest of its searched reactions, by transition-state theory at 250 °C and 10 Pa, so the sort can change along the series. A product can fall back until its by-product leaves, or until a further step uses it up, which is assumed to take a second. An H atom that splits off an arriving molecule on a metal is assumed not to return. The layer is one packing in a small periodic cell, on an ideal slab, and a missing molecule repeats in every cell. A real layer has a range of gaps, and boundaries and dirt, and can spread aside to make room. A co-reactant can also change it, as by hydrolysing a silane's remaining ligands. So these numbers don't say whether a real film grows. No barrier in a layer has been checked against a measurement. Forty cases on layers were searched again, from another seed and with twice the effort. In r²SCAN+rVV10, 76 bound states moved by 0.06 eV on average (5% of the binding), and three were lower by 0.2 to 0.9 eV. 126 reactions' tops moved by 0.15 eV (13% of their mean distance from the gas's level): 12 were lower by 0.2 to 1.3 eV, and 14 higher by 0.2 to 1.0. So the fastest rate at 250 °C moved over a hundredfold on 17 of 75 faces. Both searches share their potentials and their rules for sites, and can miss the same path. These are calculated steps on ideal slabs, and no forecast of whether or where a film grows, even where the methods agree. A rule that we built on such steps called 22 of 50 published cases of selective deposition rightly (44%), where always saying “no selectivity” gets 25."], "members": [{"member": "BuSH [butanethiol]", "r²SCAN+rVV10": -0.38, "rev-vdW-DF2": -0.38, "optB88-vdW": -0.56}, {"member": "aniline", "r²SCAN+rVV10": -1.21, "rev-vdW-DF2": -1.02, "optB88-vdW": -1.13}], "agreement": {"margin": 0.1, "all methods": {"on_each_member's_sign": {"agree": 2, "disagree": 0}, "on_each_pair's_order": {"agree": 1, "disagree": 0}}, "rev-vdW-DF2 against r²SCAN+rVV10": {"on_each_member's_sign": {"agree": 2, "disagree": 0}, "on_each_pair's_order": {"agree": 1, "disagree": 0}, "mean_difference": 0.095, "mean_absolute_difference_as_percent_of_the_mean_size": 11.9, "mean_absolute_difference_in_changes_between_members_as_percent_of_their_mean_size": 22.9}, "optB88-vdW against r²SCAN+rVV10": {"on_each_member's_sign": {"agree": 2, "disagree": 0}, "on_each_pair's_order": {"agree": 1, "disagree": 0}, "mean_difference": -0.05, "mean_absolute_difference_as_percent_of_the_mean_size": 16.4, "mean_absolute_difference_in_changes_between_members_as_percent_of_their_mean_size": 31.3}}}, {"quantity": "the energy of the fastest reaction's top on the layer with one molecule missing, from the reactants, in eV", "methods_and_checks": ["Plane-wave PAW DFT on slabs in the DFT code. Learned potentials proposed the structures, r²SCAN+rVV10 converged them, and any other method is a single point on those. Energies have no zero-point terms. Each member has the fastest of its searched reactions, by transition-state theory at 250 °C and 10 Pa, so the sort can change along the series. A product can fall back until its by-product leaves, or until a further step uses it up, which is assumed to take a second. An H atom that splits off an arriving molecule on a metal is assumed not to return. The layer is one packing in a small periodic cell, on an ideal slab, and a missing molecule repeats in every cell. A real layer has a range of gaps, and boundaries and dirt, and can spread aside to make room. A co-reactant can also change it, as by hydrolysing a silane's remaining ligands. So these numbers don't say whether a real film grows. No barrier in a layer has been checked against a measurement. Forty cases on layers were searched again, from another seed and with twice the effort. In r²SCAN+rVV10, 76 bound states moved by 0.06 eV on average (5% of the binding), and three were lower by 0.2 to 0.9 eV. 126 reactions' tops moved by 0.15 eV (13% of their mean distance from the gas's level): 12 were lower by 0.2 to 1.3 eV, and 14 higher by 0.2 to 1.0. So the fastest rate at 250 °C moved over a hundredfold on 17 of 75 faces. Both searches share their potentials and their rules for sites, and can miss the same path. These are calculated steps on ideal slabs, and no forecast of whether or where a film grows, even where the methods agree. A rule that we built on such steps called 22 of 50 published cases of selective deposition rightly (44%), where always saying “no selectivity” gets 25."], "members": [{"member": "BuSH [butanethiol]", "note": "SiH₃(NSi₂H₆) → SiH₂(NSi₂H₆)* + H*.", "r²SCAN+rVV10": 1.18, "rev-vdW-DF2": 1.3, "optB88-vdW": 1.15}, {"member": "aniline", "note": "SiH₃(NSi₂H₆) → SiH₃* + NSi₂H₆*. Its top is a constrained structure, and no saddle.", "r²SCAN+rVV10": -0.52, "rev-vdW-DF2": -0.36, "optB88-vdW": -0.57}], "agreement": {"margin": 0.1, "all methods": {"on_each_member's_sign": {"agree": 2, "disagree": 0}, "on_each_pair's_order": {"agree": 1, "disagree": 0}}, "rev-vdW-DF2 against r²SCAN+rVV10": {"on_each_member's_sign": {"agree": 2, "disagree": 0}, "on_each_pair's_order": {"agree": 1, "disagree": 0}, "mean_difference": 0.14, "mean_absolute_difference_as_percent_of_the_mean_size": 16.5, "mean_absolute_difference_in_changes_between_members_as_percent_of_their_mean_size": 2.4}, "optB88-vdW against r²SCAN+rVV10": {"on_each_member's_sign": {"agree": 2, "disagree": 0}, "on_each_pair's_order": {"agree": 1, "disagree": 0}, "mean_difference": -0.04, "mean_absolute_difference_as_percent_of_the_mean_size": 4.7, "mean_absolute_difference_in_changes_between_members_as_percent_of_their_mean_size": 1.2}}}]}